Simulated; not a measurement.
{"series": "Pairs of O on a site of C with a defect on a site of C in diamond, at the charge +2", "what_changes": "the partner", "about": "These values are gathered from the members' own records, and the series may have further members that aren't given here. A pair of members is compared in the methods that have both. The methods disagree on it if two put it in opposite orders, each by more than any stated margin, and it's otherwise too close to tell if one is within that margin. Signs are counted likewise. A percentage is null where the mean size is within the margin. Agreement between methods doesn't show that they're right.", "quantities": [{"quantity": "the relaxation volume with the Fermi level tied to the conduction band's edge, in Å³", "methods_and_checks": ["Plane-wave PAW DFT, from supercells' stresses, with each method on its own lattice. Against measurements, and as a share of their mean size, HSE06 missed the volumes of 12 dopants in Si, Ge, GaAs and diamond by 20% on average, the pressure shifts of 16 levels in Si, Ge, GaAs and InP by 19%, and the traceless dipoles of 6 defects in Si and diamond by 26%, with every clear sign right. Most of those levels' shifts are largely the band's own. No other host was checked, and so no oxide or nitride."], "members": [{"member": "As on a site of C", "note": "In the search this pair lay above its separated parts at every Fermi level, so it isn't bound, and would last only while they can't move.", "HSE06": 14.8, "DD-r²SCAN": 15.0, "r²SCAN": 15.3}, {"member": "O on a site of C", "HSE06": 4.3, "DD-r²SCAN": 4.4, "r²SCAN": 4.7}, {"member": "S on a site of C", "HSE06": 11.7, "DD-r²SCAN": 11.9, "r²SCAN": 12.2}], "agreement": {"margin": 0.7, "all methods": {"on_each_member's_sign": {"agree": 3, "disagree": 0}, "on_each_pair's_order": {"agree": 3, "disagree": 0}}, "DD-r²SCAN against HSE06": {"on_each_member's_sign": {"agree": 3, "disagree": 0}, "on_each_pair's_order": {"agree": 3, "disagree": 0}, "mean_difference": 0.167, "mean_absolute_difference_as_percent_of_the_mean_size": 1.6, "mean_absolute_difference_in_changes_between_members_as_percent_of_their_mean_size": 1.0}, "r²SCAN against HSE06": {"on_each_member's_sign": {"agree": 3, "disagree": 0}, "on_each_pair's_order": {"agree": 3, "disagree": 0}, "mean_difference": 0.467, "mean_absolute_difference_as_percent_of_the_mean_size": 4.5, "mean_absolute_difference_in_changes_between_members_as_percent_of_their_mean_size": 1.0}}}]}